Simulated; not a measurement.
{"formula": "SrAs2O4", "space_group": "C2/m", "property": "band gap", "method": {"name": "HSE06, without phonons or spin–orbit coupling, but for the values that name the coupling", "program": "dft", "known_error": "In our tests on crystals other than halides to which it gave 4 to 6 eV, HSE06 missed 14 measured band gaps by 0.4 eV on average, nearly always too narrow, and 28 edges of absorption by as much, either way."}, "notes": ["HSE06's band edges were sought on its k-mesh, at points where the ground state's bands lie at or near their edges, and where its own levels pointed to a narrower gap. So a place that symmetry doesn't fix is usually taken from those bands, and is only rough.", "Coordinates of k are in the reciprocal axes of the conventional cell."], "caution": "The crystal's structure or ground state is in some doubt; see the notes after the results.", "structure": {"cell": {"a": 17.894, "b": 4.121, "c": 6.495, "beta": 94.86}, "sites": [["Sr", "4i", 0.2469, 0, 0.249], ["As", "4i", 0.093, 0, 0.7891], ["As", "4i", 0.4069, 0, 0.5669], ["O", "4i", 0.1007, 0, 0.5106], ["O", "4i", 0.1853, 0, 0.8927], ["O", "4i", 0.3139, 0, 0.6198], ["O", "4i", 0.3963, 0, 0.2854]], "relaxed_in": "r²SCAN+rVV10", "starting_structure": "a guess, made by putting other elements into another crystal's structure, and relaxing or resizing it with learned potentials"}, "values": {"band_gap_eV": 4.94, "gap_type": "indirect", "valence_top_at": "near k = (1, 0.32, 0)", "conduction_bottom_at": "zone-boundary point k = (1, 0, −0.5)", "least_direct_gap_eV": 5.01, "least_direct_gap_at": "near k = (0.94, 0.35, −0.5)", "band_gap_with_spin_orbit_eV": 4.94}, "ground_state": {"method": "r²SCAN+rVV10", "program": "dft", "energy_above_hull_meV_per_atom": 65, "band_gap_eV": 4.01, "magnetic_order": "none"}, "notes_on_the_results": {"notes": ["Spin–orbit coupling doesn't change the gap in r²SCAN on this structure, and so is taken not to change HSE06's.", "The remaining notes are on the crystal's structure and ground state.", "Another structure of this formula, one built by analogy with a form of SrBi₂O₄, in space group C2, lies 52 meV per atom below the crystal."]}, "run_times": {"this_property": ["HSE06 single point with band energies (14 atoms, 25 k-points, bands at 9 k-points): 14 s on 16 vCPUs (AMD EPYC).", "r²SCAN single point, 2 runs (14 atoms): 11 s (36 k-points) and 23 s (162 k-points) on 4 vCPUs (AMD EPYC).", "r²SCAN single point with band energies (14 atoms, 36 k-points, bands at 89 k-points): 10 s on 16 vCPUs (AMD EPYC).", "r²SCAN single point with band energies, 2 runs (14 atoms, 36 k-points): 12 s (bands at 15 k-points) and 17 s (bands at 44 k-points) on 4 vCPUs (AMD EPYC).", "r²SCAN+SOC single point with band energies (14 atoms, 36 k-points, with a search for the band edges over many further k-points): 18 s on 16 vCPUs (AMD EPYC).", "Together these used 15 vCPU-minutes.", "Of these, the runs added for a study of the band edges with spin–orbit coupling (methods run: r²SCAN, r²SCAN+SOC) used 12 vCPU-minutes.", "A calculation may also rest on runs that weren't added for it."]}}